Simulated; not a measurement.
{"series": "Local modes of C_O–C_O in polar orthorhombic HfO₂, by charge", "what_changes": "the charge", "about": "These values are gathered from the members' own records, and the series may have further members that aren't given here. A pair of members is compared in the methods that have both. The methods disagree on it if two put it in opposite orders, each by more than any stated margin, and it's otherwise too close to tell if one is within that margin. Signs are counted likewise. A percentage is null where the mean size is within the margin. Agreement between methods doesn't show that they're right.", "quantities": [{"quantity": "the harmonic wavenumber of the highest local vibrational mode of the defect's light atoms and their neighbours, in cm⁻¹", "methods_and_checks": ["Plane-wave PAW DFT in VASP, by finite displacements, in cells of 64 to 224 sites. Each method relaxes the defect itself, on one fixed lattice. A mode counts as local only outside the host's phonon bands, so a defect with none may still vibrate faster than one whose mode lies in a gap between them. Another method's value is for the mode that is highest in r²SCAN, though it may not be that method's own highest. It's r²SCAN's value times their ratio, which may be from a smaller cell or fewer k-points. A small v is a vacancy. For modes of heavier atoms, r²SCAN passed a check against 45 measured lines in semiconductors, with none in an oxide. It found no mode for one. Its harmonic values of the rest were 2.0% off on average and 9% at worst, and its changes between defects in one host were 8% off, with the right sign in 269 of the 270 that were over 3%. HSE06 was about 2% off, and PBEsol and RPBE 3 to 4% too low."], "members": [{"member": "-2", "note": "In r²SCAN it lies 26% above the host's phonon bands. The light atom with the largest share is C (55%), which is nearest to C at 1.53 Å and Hf at 2.13 Å.", "r²SCAN": 987.0, "HSE06": 1014.0, "PBEsol": 1014.0, "RPBE": 998.0}, {"member": "-1", "note": "In r²SCAN it lies 34% above the host's phonon bands. The light atom with the largest share is C (50%), which is nearest to C at 1.48 Å and Hf at 2.14 Å.", "r²SCAN": 1056.0, "HSE06": 1087.0, "PBEsol": 1078.0, "RPBE": 1064.0}, {"member": "0", "note": "In r²SCAN it lies 74% above the host's phonon bands. The light atom with the largest share is C (51%), which is nearest to C at 1.37 Å and Hf at 2.16 Å.", "r²SCAN": 1368.0, "HSE06": 1403.0, "PBEsol": 1355.0, "RPBE": 1345.0}, {"member": "+1", "note": "In r²SCAN it lies 101% above the host's phonon bands. The light atom with the largest share is C (50%), which is nearest to C at 1.31 Å and Hf at 2.23 Å.", "r²SCAN": 1582.0, "HSE06": 1627.0, "PBEsol": 1552.0, "RPBE": 1547.0}, {"member": "+2", "note": "In r²SCAN it lies 136% above the host's phonon bands. The light atom with the largest share is C (50%), which is nearest to C at 1.25 Å and Hf at 2.37 Å.", "r²SCAN": 1857.0, "HSE06": 1914.0, "PBEsol": 1797.0, "RPBE": 1804.0}, {"member": "+4", "note": "In r²SCAN it lies 91% above the host's phonon bands. The light atom with the largest share is C (56%), which is nearest to C at 1.34 Å and O at 1.37 Å.", "r²SCAN": 1505.0, "HSE06": 1533.0, "PBEsol": 1478.0, "RPBE": 1482.0}], "agreement": {"margin": 10.0, "all methods": {"on_each_member's_sign": {"agree": 6, "disagree": 0}, "on_each_pair's_order": {"agree": 15, "disagree": 0}}, "HSE06 against r²SCAN": {"on_each_member's_sign": {"agree": 6, "disagree": 0}, "on_each_pair's_order": {"agree": 15, "disagree": 0}, "mean_difference": 37.2, "mean_absolute_difference_as_percent_of_the_mean_size": 2.7, "mean_absolute_difference_in_changes_between_members_as_percent_of_their_mean_size": 3.4}, "PBEsol against r²SCAN": {"on_each_member's_sign": {"agree": 6, "disagree": 0}, "on_each_pair's_order": {"agree": 15, "disagree": 0}, "mean_difference": -13.5, "mean_absolute_difference_as_percent_of_the_mean_size": 2.1, "mean_absolute_difference_in_changes_between_members_as_percent_of_their_mean_size": 10.0}, "RPBE against r²SCAN": {"on_each_member's_sign": {"agree": 6, "disagree": 0}, "on_each_pair's_order": {"agree": 15, "disagree": 0}, "mean_difference": -19.2, "mean_absolute_difference_as_percent_of_the_mean_size": 1.8, "mean_absolute_difference_in_changes_between_members_as_percent_of_their_mean_size": 7.4}}}]}